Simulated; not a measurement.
{"material": "P6/mmm AlB₂(0001) on C2 BaTi₂O₅(001)", "family": "metals on semiconductors and insulators", "design": {"substrate": "BaTi2O5", "film": "AlB2", "fit": 1}, "method": "One abrupt interface between two stoichiometric slabs in vacuum, at 0 K, with the film strained to the substrate. Indices are on the axes of each space group's standard setting. Each crystal was relaxed beforehand in r²SCAN+rVV10 in VASP. The learned potential PET-MAD ranked its faces and endings, and with D3 chose the arrangement, and but for magnetic metals and some other magnets set the film's thinning and inner displacements and each slab's far face, which DFT holds as they are. r²SCAN+rVV10 in our DFT code (PAW, 480 eV, dipole correction) relaxed up to 6 Å on each side of the interface, and the same atoms of each slab alone, for up to three pairs of endings. The values are those of the pair with the highest work of separation less the cost of its two cuts, which is the potential's less what the bare slabs gain in DFT. Band edges are those of the unstrained bulk crystals in HSE06, plus any spin–orbit shift from r²SCAN in VASP, lined up by the atoms' potentials in each slab's middle, and followed to the interface along any field there.", "check_against_measurements": {"summary": "The barriers were compared with published measurements on 249 pairs, whatever face was measured and with a pair's two barriers related by its measured gap, and were 0.45 eV off for electrons and 0.53 for holes (root mean square), with the largest misses on wide gaps. Their differences between two substrates under one metal beat predicting none, though for electrons only narrowly without the gaps of over 5 eV, but those between two metals on one substrate didn't: they were 0.44 eV off against 0.38, though 70% of those measured at 0.2 eV or more had the right sign. The works were compared with those of 62 pairs, mostly from liquid drops on ceramics or glass and then raised by 28% (the median by which the solid metals' calculated surface energies exceed their liquids' measured surface tensions), and were 0.76 J/m² too high on average, most of all on nitrides, SiC and diamond, and their differences were worse than predicting none (1.04 against 0.54 J/m²). The dipole is unchecked. Where two metals' barriers were calculated to differ by 0.65 eV or more, the measured difference was typically a third of that, so a ranking of metals is the calculation's, and may not hold in real contacts. The 25 electron barriers that were calculated at 0.6 eV or less, with 1.5 eV or more for holes, were 0.5 eV too low on average. About a fifth of the library was added after this comparison: most of its magnets, ordered alloys and semimetals, every crystal of over 24 atoms, and those with Pr, Nd or a noble gas. Eleven electron barriers with those metals, seven of them Cr's, were then 0.77 eV off, or 0.43 without Cr on BN, which was 2.2 eV too low. Three more were stopped unfinished.", "properties": {"electron barrier": {"bar": "missed, with an error in a change of substrate of 0.63 eV, against a bar of 0.40 and 1.31 for predicting no change", "least_change_taken_as_resolved": "0.65 eV"}, "hole barrier": {"bar": "missed, with an error in a change of substrate of 0.80 eV, against a bar of 0.40 and 1.71 for predicting no change", "least_change_taken_as_resolved": "0.8 eV"}}, "failed": {"a barrier's change between two metals on one substrate": "an error of 0.44 eV, against a bar of 0.40 and 0.38 for predicting no change", "work of separation": "an error in a change of 1.04 J/m², against a bar of 0.45 and 0.54 for predicting no change"}}, "known_limit": "Against measurements of liquid metals on crystals with a gap, this method's works of separation did worse than predicting no change. They are those of ideal, clean faces, and can be many times the measured ones, above all on diamond, SiC and nitrides. Our DFT code often warns that a k-mesh, which is shifted off Γ, lacks the crystal's symmetry. For 107 bulk crystals with that warning, the HSE06 gaps were within 0.1 eV of VASP's. Its effect on the slabs is untested.", "warnings": ["Nothing tests how far the two crystals would react in time, or whether this interface could be grown. Other faces, endings or oxygen contents can give very different values."], "caution": "Some of these results are doubtful; see the notes after them.", "substrate": {"formula": "BaTi2O5", "space_group": "C2", "lattice_lengths_A": [16.893, 3.917, 9.405], "face": "(001)", "cells_in_the_ending": 2, "outer_planes_before_relaxing": "Ba, O₄ at 0.8 Å, Ti₂ at 1.2 Å, Ti₂O₂ at 1.6 Å", "on_the_relaxed_bare_face": "each element's outermost atom lies at a depth of 0.0 Å for Ba, 0.5 Å for O and 1.0 Å for Ti", "hse06_gap_eV": 3.57, "r2scan_rvv10_gap_without_spin_orbit_coupling_eV": 2.47, "spin_orbit_coupling_included": true, "bare_ionisation_energy_eV": 5.32, "bare_electron_affinity_eV": 1.75}, "film": {"formula": "AlB2", "space_group": "P6/mmm", "lattice_lengths_A": [2.988, 2.988, 3.265], "face": "(0001)", "cells_in_the_ending": 1, "outer_planes_before_relaxing": "B₂, Al at 1.6 Å", "on_the_relaxed_bare_face": "each element's outermost atom lies at a depth of 0.0 Å for B and 1.5 Å for Al", "note": "The lattice lengths are the unstrained crystal's, and the bare levels the strained film's.", "bare_work_function_eV": 6.0}, "fit": "9 cells of AlB₂(0001) on 2 of BaTi₂O₅(001), with [5-4-10] along [010], in 66.2 Å² and 204 atoms; the film is strained by −0.2% and −4.7% in the plane and +0.5% along its normal", "values": {"electron_barrier_eV": 2.91, "hole_barrier_eV": 0.66, "work_of_separation_J_per_m2": 0.39, "shortest_distance_across_A": 3.18, "interface_dipole_eV": 1.35}, "standard_errors": {}, "definitions": {"electron_barrier_eV": "The substrate's conduction edge less the Fermi level.", "hole_barrier_eV": "The Fermi level less the substrate's valence edge.", "work_of_separation_J_per_m2": "The energy to part the interface into two relaxed slabs, with the film still strained.", "shortest_distance_across_A": "The shortest distance between an atom of the substrate and one of the film.", "interface_dipole_eV": "How far joining raises the film's levels against the substrate's, from where a common vacuum level puts them."}, "search": ["the learned potential PET-MAD, with D3's dispersion, relaxed 32 placings of 2 pairs of endings, and has a work of separation of 0.58 J/m² for this one", "BaTi₂O₅(001) is made neutral by a partly filled outer plane, and ends, before relaxing and in 2 cells of its face, in Ba, O₄ at 0.8 Å, Ti₂ at 1.2 Å, Ti₂O₂ at 1.6 Å", "AlB₂ ends, before relaxing and in one cell of its face, in B₂, Al at 1.6 Å"], "other_endings": ["in the same DFT with AlB₂ ending in Al, B₂ at 1.6 Å, which ranks 0.13 J/m² behind: electron barrier 2.09 eV, hole barrier 1.48 eV, dipole +0.47 eV and work of separation 0.31 J/m², with a bare work function of 4.31 eV for AlB₂ and Al–Ba nearest across (its joined cell's furthest atom, of Ba, moved 0.38 Å)"], "bonding": "shortest distance across 3.18 Å (B–Ba, the film's atom first); contacts within 1.17 times their covalent radii and 0.7 Å of both atoms' shortest: B–Ba 9.1 per nm² at 3.18–3.34 Å", "structure": {"cell_A": [[7.834, 0.0, 0.0], [-1.959, 8.446, 0.0], [0.0, 0.0, 46.08]], "symbols": "Ba O O O O Ti Ti O O Ti Ti O O O O Ti Ti O O O O Ba Ba O O Ba Ba O O O O Ti Ti O O O O Ti Ti O O Ti Ti O O O O Ba Ba O O O O Ti Ti O O Ti Ti O O O O Ti Ti O O O O Ba Ba O O Ba Ba O O O O Ti Ti O O O O Ti Ti O O Ti Ti O O O O Ba Al B B Al B B Al B B Al B B Al B B Al B B Al B B Al B B Al B B Al B B Al B B Al B B Al B B Al B B Al B B Al B B Al B B Al B B Al B B Al B B Al B B Al B B Al B B Al B B Al B B Al B B Al B B Al B B Al B B Al B B Al B B Al B B Al B B Al B B Al B B Al B B", "substrate_atoms": 96, "positions_from_the_learned_potential_A": [[1.95, 4.48, 7.04], [3.86, 6.22, 7.53], [0.09, 6.24, 7.53], [-1.92, 8.39, 7.77], [1.99, 8.39, 7.78], [3.97, 7.95, 8.06], [0.04, 7.97, 8.04], [5.91, 1.59, 8.24], [1.99, 1.65, 8.04], [0.01, 1.77, 8.6], [3.97, 1.77, 8.59], [0.1, 3.67, 8.73], [3.9, 3.66, 8.7], [5.92, 5.42, 9.55], [2.04, 5.43, 9.48], [3.87, 5.43, 9.44], [-0.16, 5.44, 9.42], [3.98, 7.46, 9.75], [-0.0, 7.47, 9.73], [0.06, 1.43, 10.27], [3.9, 1.43, 10.27], [5.88, 3.0, 11.24], [1.96, 3.05, 11.24], [3.96, 5.24, 11.4], [0.05, 5.25, 11.39], [5.89, 7.49, 11.59], [1.96, 7.48, 11.54], [5.9, 0.64, 12.5], [1.98, 0.64, 12.5], [0.03, 3.07, 13.07], [3.95, 3.07, 13.07], [-0.09, 5.04, 13.3], [3.83, 5.04, 13.3], [5.94, 5.1, 13.31], [2.02, 5.1, 13.31], [3.97, 6.84, 14.02], [0.05, 6.84, 14.02], [5.91, 0.27, 14.18], [1.99, 0.27, 14.18], [0.03, 0.48, 14.48], [3.95, 0.48, 14.48], [0.05, 2.55, 14.79], [3.96, 2.55, 14.79], [5.91, 2.14, 15.03], [2.0, 2.14, 15.03], [0.03, 4.33, 15.3], [3.95, 4.33, 15.3], [1.97, 6.32, 15.96], [5.89, 6.32, 15.96], [3.95, 8.31, 16.61], [0.03, 8.31, 16.61], [0.04, 2.05, 16.89], [3.96, 2.05, 16.89], [5.92, 1.64, 17.12], [2.0, 1.64, 17.12], [5.91, 3.71, 17.44], [1.99, 3.71, 17.44], [0.03, 3.93, 17.73], [3.95, 3.93, 17.73], [0.05, 5.8, 17.89], [3.97, 5.8, 17.89], [5.94, 7.54, 18.61], [2.02, 7.54, 18.61], [3.83, 7.6, 18.61], [-0.09, 7.6, 18.61], [5.91, 1.13, 18.85], [1.99, 1.13, 18.85], [0.02, 3.54, 19.4], [3.95, 3.55, 19.4], [5.88, 5.18, 20.39], [1.96, 5.15, 20.35], [3.97, 7.38, 20.49], [0.05, 7.37, 20.48], [-0.0, 1.14, 20.72], [3.92, 1.18, 20.71], [5.92, 2.79, 21.64], [1.95, 2.77, 21.67], [0.06, 5.15, 22.19], [3.91, 5.17, 22.17], [-0.05, 7.19, 22.5], [3.75, 7.21, 22.51], [5.97, 7.2, 22.38], [1.99, 7.22, 22.32], [5.96, 0.55, 23.11], [1.96, 0.54, 23.16], [5.88, 2.45, 23.32], [2.01, 2.43, 23.34], [0.02, 2.56, 23.83], [3.95, 2.62, 23.68], [0.05, 4.68, 23.89], [3.95, 4.7, 23.86], [5.9, 4.27, 24.11], [1.99, 4.27, 24.14], [-0.04, 6.42, 24.34], [3.98, 6.45, 24.32], [5.88, 8.21, 24.88], [1.07, 7.24, 39.04], [2.74, 7.55, 37.23], [3.53, 0.34, 37.23], [1.07, 7.23, 35.63], [2.74, 7.55, 34.01], [3.53, 0.34, 34.0], [1.07, 7.23, 32.37], [2.74, 7.55, 30.77], [3.54, 0.34, 30.76], [1.08, 7.23, 29.04], [2.74, 7.55, 27.52], [3.54, 0.34, 27.52], [2.37, 1.6, 39.04], [4.04, 1.92, 37.23], [2.88, 3.16, 37.23], [2.37, 1.6, 35.63], [4.04, 1.92, 34.01], [2.88, 3.16, 34.0], [2.38, 1.6, 32.37], [4.05, 1.92, 30.76], [2.89, 3.15, 30.76], [2.38, 1.61, 29.03], [4.05, 1.91, 27.49], [2.89, 3.15, 27.48], [5.2, 0.67, 39.04], [6.87, 0.98, 37.23], [5.71, 2.22, 37.23], [5.2, 0.66, 35.63], [6.87, 0.98, 34.01], [5.71, 2.22, 34.0], [5.21, 0.66, 32.37], [6.88, 0.98, 30.77], [5.72, 2.22, 30.76], [5.2, 0.67, 29.04], [6.88, 0.98, 27.56], [5.72, 2.22, 27.5], [-1.76, 8.17, 39.04], [1.87, 0.04, 37.23], [0.71, 1.28, 37.23], [-1.76, 8.17, 35.63], [1.87, 0.04, 34.01], [0.7, 1.28, 34.0], [-1.76, 8.17, 32.37], [1.87, 0.04, 30.77], [0.71, 1.28, 30.77], [-1.75, 8.17, 29.07], [1.87, 0.04, 27.54], [0.71, 1.28, 27.55], [1.72, 4.42, 39.04], [3.39, 4.73, 37.23], [2.23, 5.97, 37.23], [1.72, 4.42, 35.63], [3.39, 4.73, 34.01], [2.23, 5.97, 34.0], [1.72, 4.41, 32.37], [3.4, 4.73, 30.76], [2.23, 5.97, 30.77], [1.73, 4.41, 29.01], [3.4, 4.73, 27.5], [2.23, 5.98, 27.5], [4.55, 3.48, 39.04], [6.22, 3.79, 37.23], [5.06, 5.03, 37.23], [4.55, 3.48, 35.63], [6.22, 3.8, 34.01], [5.06, 5.03, 34.0], [4.55, 3.48, 32.37], [6.23, 3.79, 30.76], [5.06, 5.03, 30.76], [4.55, 3.47, 29.02], [6.23, 3.79, 27.5], [5.07, 5.04, 27.51], [-0.46, 2.54, 39.04], [1.22, 2.86, 37.23], [0.05, 4.09, 37.23], [-0.46, 2.54, 35.63], [1.21, 2.86, 34.01], [0.05, 4.09, 34.0], [-0.45, 2.54, 32.37], [1.22, 2.86, 30.76], [0.06, 4.09, 30.76], [-0.45, 2.55, 29.04], [1.22, 2.85, 27.49], [0.06, 4.1, 27.5], [3.9, 6.3, 39.04], [5.57, 6.61, 37.23], [4.4, 7.85, 37.23], [3.89, 6.29, 35.63], [5.57, 6.61, 34.01], [4.4, 7.85, 34.0], [3.9, 6.29, 32.37], [5.57, 6.61, 30.77], [4.41, 7.85, 30.77], [3.89, 6.28, 29.04], [5.57, 6.61, 27.57], [4.41, 7.85, 27.58], [-1.11, 5.36, 39.04], [0.56, 5.67, 37.23], [-0.6, 6.91, 37.23], [-1.11, 5.35, 35.63], [0.56, 5.67, 34.01], [-0.6, 6.91, 34.0], [-1.11, 5.35, 32.37], [0.57, 5.67, 30.76], [-0.59, 6.91, 30.77], [-1.1, 5.34, 29.04], [0.57, 5.67, 27.52], [-0.6, 6.91, 27.55]], "relaxed_positions_A": [[1.95, 4.48, 7.04], [3.86, 6.22, 7.53], [0.09, 6.24, 7.53], [-1.92, 8.39, 7.77], [1.99, 8.39, 7.78], [3.97, 7.95, 8.06], [0.04, 7.97, 8.04], [5.91, 1.59, 8.24], [1.99, 1.65, 8.04], [0.01, 1.77, 8.6], [3.97, 1.77, 8.59], [0.1, 3.67, 8.73], [3.9, 3.66, 8.7], [5.92, 5.42, 9.55], [2.04, 5.43, 9.48], [3.87, 5.43, 9.44], [-0.16, 5.44, 9.42], [3.98, 7.46, 9.75], [-0.0, 7.47, 9.73], [0.06, 1.43, 10.27], [3.9, 1.43, 10.27], [5.88, 3.0, 11.24], [1.96, 3.05, 11.24], [3.96, 5.24, 11.4], [0.05, 5.25, 11.39], [5.89, 7.49, 11.59], [1.96, 7.48, 11.54], [5.9, 0.64, 12.5], [1.98, 0.64, 12.5], [0.03, 3.07, 13.07], [3.95, 3.07, 13.07], [-0.09, 5.04, 13.3], [3.83, 5.04, 13.3], [5.94, 5.1, 13.31], [2.02, 5.1, 13.31], [3.97, 6.84, 14.02], [0.05, 6.84, 14.02], [5.91, 0.27, 14.18], [1.99, 0.27, 14.18], [0.03, 0.48, 14.48], [3.95, 0.48, 14.48], [0.05, 2.55, 14.79], [3.96, 2.55, 14.79], [5.91, 2.14, 15.03], [2.0, 2.14, 15.03], [0.03, 4.33, 15.3], [3.95, 4.33, 15.3], [1.97, 6.32, 15.96], [5.89, 6.32, 15.96], [3.95, 8.31, 16.61], [0.03, 8.31, 16.61], [0.04, 2.05, 16.89], [3.96, 2.05, 16.89], [5.92, 1.64, 17.12], [2.0, 1.64, 17.12], [5.91, 3.71, 17.44], [1.99, 3.71, 17.44], [0.03, 3.93, 17.73], [3.95, 3.93, 17.73], [0.05, 5.8, 17.89], [3.97, 5.8, 17.89], [5.94, 7.54, 18.61], [2.02, 7.54, 18.61], [3.83, 7.6, 18.61], [-0.09, 7.6, 18.61], [5.91, 1.13, 18.85], [1.99, 1.13, 18.85], [0.02, 3.55, 19.41], [3.94, 3.55, 19.41], [5.88, 5.16, 20.37], [1.96, 5.13, 20.33], [3.96, 7.38, 20.51], [0.05, 7.36, 20.5], [-0.0, 1.17, 20.71], [3.92, 1.2, 20.69], [5.92, 2.8, 21.66], [1.96, 2.78, 21.67], [0.07, 5.15, 22.2], [3.91, 5.18, 22.18], [-0.03, 7.18, 22.5], [3.77, 7.21, 22.5], [5.97, 7.2, 22.39], [1.99, 7.22, 22.34], [5.97, 0.55, 23.12], [1.96, 0.54, 23.17], [5.88, 2.45, 23.32], [2.01, 2.43, 23.34], [0.03, 2.57, 23.85], [3.95, 2.63, 23.7], [0.05, 4.68, 23.9], [3.94, 4.7, 23.87], [5.9, 4.26, 24.16], [1.99, 4.26, 24.18], [-0.05, 6.42, 24.36], [3.99, 6.46, 24.34], [5.88, 8.24, 24.83], [1.07, 7.24, 39.05], [2.74, 7.55, 37.24], [3.53, 0.34, 37.24], [1.07, 7.23, 35.65], [2.74, 7.55, 34.02], [3.53, 0.34, 34.02], [1.07, 7.23, 32.38], [2.74, 7.55, 30.78], [3.54, 0.34, 30.78], [1.08, 7.23, 29.04], [2.75, 7.57, 27.55], [3.53, 0.33, 27.55], [2.37, 1.61, 39.05], [4.04, 1.92, 37.24], [2.88, 3.16, 37.24], [2.37, 1.6, 35.65], [4.04, 1.92, 34.02], [2.88, 3.16, 34.02], [2.38, 1.6, 32.38], [4.05, 1.92, 30.78], [2.88, 3.16, 30.78], [2.38, 1.61, 29.04], [4.05, 1.93, 27.53], [2.87, 3.14, 27.53], [5.2, 0.67, 39.05], [6.87, 0.98, 37.24], [5.71, 2.22, 37.24], [5.2, 0.66, 35.65], [6.87, 0.98, 34.02], [5.71, 2.22, 34.02], [5.21, 0.66, 32.38], [6.88, 0.98, 30.79], [5.71, 2.22, 30.78], [5.19, 0.67, 29.05], [6.88, 1.0, 27.61], [5.71, 2.2, 27.55], [-1.76, 8.18, 39.05], [1.87, 0.04, 37.24], [0.71, 1.28, 37.24], [-1.76, 8.17, 35.65], [1.87, 0.04, 34.02], [0.7, 1.28, 34.02], [-1.76, 8.17, 32.38], [1.87, 0.04, 30.79], [0.71, 1.28, 30.79], [-1.76, 8.17, 29.09], [1.87, 0.06, 27.59], [0.7, 1.27, 27.6], [1.72, 4.42, 39.05], [3.39, 4.73, 37.24], [2.23, 5.97, 37.24], [1.72, 4.42, 35.65], [3.39, 4.74, 34.02], [2.23, 5.97, 34.02], [1.72, 4.42, 32.38], [3.39, 4.73, 30.78], [2.23, 5.97, 30.78], [1.73, 4.42, 29.02], [3.4, 4.75, 27.53], [2.22, 5.96, 27.53], [4.55, 3.48, 39.05], [6.22, 3.8, 37.24], [5.06, 5.03, 37.24], [4.55, 3.48, 35.65], [6.22, 3.8, 34.02], [5.06, 5.04, 34.02], [4.55, 3.48, 32.38], [6.22, 3.79, 30.78], [5.06, 5.04, 30.78], [4.54, 3.48, 29.02], [6.23, 3.81, 27.53], [5.05, 5.02, 27.54], [-0.46, 2.54, 39.05], [1.22, 2.86, 37.24], [0.05, 4.1, 37.24], [-0.46, 2.54, 35.65], [1.21, 2.86, 34.02], [0.05, 4.1, 34.02], [-0.45, 2.54, 32.38], [1.22, 2.86, 30.78], [0.06, 4.1, 30.78], [-0.45, 2.56, 29.05], [1.22, 2.87, 27.54], [0.05, 4.08, 27.54], [3.9, 6.3, 39.05], [5.57, 6.61, 37.24], [4.4, 7.85, 37.24], [3.89, 6.29, 35.65], [5.57, 6.61, 34.02], [4.4, 7.85, 34.02], [3.9, 6.29, 32.38], [5.57, 6.61, 30.8], [4.41, 7.85, 30.8], [3.89, 6.28, 29.05], [5.57, 6.63, 27.61], [4.4, 7.84, 27.62], [-1.11, 5.36, 39.05], [0.56, 5.67, 37.24], [-0.6, 6.91, 37.24], [-1.11, 5.36, 35.65], [0.56, 5.67, 34.02], [-0.6, 6.91, 34.02], [-1.11, 5.35, 32.38], [0.56, 5.67, 30.78], [-0.6, 6.91, 30.79], [-1.1, 5.34, 29.04], [0.57, 5.69, 27.53], [-0.61, 6.9, 27.58]], "largest_force_eV_per_A": 0.053}, "notes_on_the_results": {"warnings": ["BaTi₂O₅'s bare levels, and so the dipole, are those of its partly filled plane, and may be far from a real surface's. So may the line-up, where the crystals hardly bond."]}, "run_times": ["structure search with the learned potential PET-MAD and D3 (204 atoms): 443 s on 16 vCPUs (AMD EPYC).", "r²SCAN+rVV10 potentials and edges of a bulk crystal in our DFT code (24 atoms): 16 s on 16 vCPUs (AMD EPYC).", "HSE06 band edges of a bulk crystal in our DFT code (24 atoms): 11 s on 60 vCPUs (AMD EPYC).", "r²SCAN+rVV10 relaxation of a slab in our DFT code, 5 runs (96 to 204 atoms): 42 to 482 s each on 16 vCPUs (AMD EPYC, Intel Xeon).", "r²SCAN+rVV10 single point of a slab in our DFT code, 5 runs (96 to 204 atoms): 32 to 476 s each on 16 vCPUs (AMD EPYC, Intel Xeon)."]}